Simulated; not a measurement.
{"property": "how strain changes a point defect's energies", "host": "zinc-blende BN", "formula": "BN", "defect": "C on a site of B paired with C on a site of B", "symbol": "C_B–C_B", "method": "Plane-wave PAW DFT, in a supercell of 256 sites with one k-point away from Γ, Gaussian smearing of 0.01 eV and no symmetry, at 0 K and without vibrations, dispersion or spin–orbit coupling. Each charge starts from its own lowest site, structure and spin, which a search of many sites, rebonded shapes and random moves had found in r²SCAN and HSE06, without strain and with an older build. HSE06 relaxed the atoms to 0.005 eV/Å without strain, and to 0.01 at each strain of the series. DD-r²SCAN and r²SCAN each moved the atoms again, without strain. Each method has its own lattice and elastic constants, and its cutoff's middle is 510 eV in HSE06, 570 eV in DD-r²SCAN and 570 eV in r²SCAN. DD-r²SCAN is a dielectric-dependent global hybrid on r²SCAN, whose 22.4% of exact exchange is the inverse of r²SCAN's optical permittivity. G₀W₀ gives only the slope of the host's gap, on r²SCAN's orbitals and lattice and among 6×6×6 k-points. Each relaxed cell was searched for lower electronic states, with an open shell's net spin held. A strained one starts from the unstrained structure and magnetic order, so another form may come lower under strain. Dipoles come from the stress less the perfect supercell's, averaged over the defect's own symmetry. Charged formation energies have Kumagai and Oba's correction, with r²SCAN's static permittivity and its slope in the strain. Their dipoles take the band edge's own slope, in place of the program's estimated offset.", "known_error": "Against measurements, and as a share of their mean size, HSE06 missed the volumes of 12 dopants in Si, Ge, GaAs and diamond by 20% on average, the pressure shifts of 16 levels in Si, Ge, GaAs and InP by 19%, and the traceless dipoles of 6 defects in Si and diamond by 26%, with every clear sign right. Most of those levels' shifts are largely the band's own. No other host was checked, and so no oxide or nitride.", "definitions": "Strain and stress are positive in tension. The conventional cell's a lies along x and its b in the plane of x and y, and tensors are listed as xx, yy, zz, yz, xz and xy. The elastic dipole is minus the formation energy's slope in the strain, with the atoms' chemical potentials fixed. The relaxation volume is that energy's slope in the pressure, where 1 Å³ is 6.24 meV/GPa. It's the crystal's change of volume at a fixed number of sites. An atom's listed neighbours are only its nearest, and may leave out bonds that are over about a tenth longer. A charged defect's values depend on where its electrons go, and have the Fermi level tied to the valence band's top unless they name the conduction band. Where a strain splits either edge, dipoles and slopes take its mean, while the series takes the highest valence state and the lowest conduction one. Under biaxial strain the crystal is a film on the named plane with a free face, and under uniaxial stress a bar along the named direction with free sides, both by linear elasticity. Slopes are for the printed orientation under each equivalent plane or direction. The series takes at each sign the one that lowers the energy most, as if the defect could turn. Each charge is oriented and turned by itself, so the difference of two charges' printed slopes needn't be a level's.", "notes": ["At the charge +2: In the search this pair lay above its separated parts at every Fermi level, so it isn't bound, and would last only while they can't move.", "By the search it can also take the charge -4, at which it wasn't strained."], "host_crystal": {"space_group": "F-43m", "a_b_c_Å": {"HSE06": [3.596, 3.596, 3.596], "DD-r²SCAN": [3.592, 3.592, 3.592], "r²SCAN": [3.61, 3.61, 3.61]}, "volume_per_atom_Å3": {"HSE06": 5.81, "DD-r²SCAN": 5.79, "r²SCAN": 5.88}, "bulk_modulus_GPa": {"HSE06": 404, "DD-r²SCAN": 411, "r²SCAN": 390}, "elastic_constants_in_HSE06_GPa": {"C11": 841, "C12": 186, "C44": 482}, "band_gap_eV": {"HSE06": 5.8, "DD-r²SCAN": 6.7, "r²SCAN": 5.0}, "gap_under_pressure_meV_per_GPa": {"HSE06": 3.3, "DD-r²SCAN": 3.8, "r²SCAN": 3.3, "G₀W₀": 5.0}, "dipole_to_add_per_unit_charge_for_the_conduction_band_in_HSE06_eV": [1.3, 1.3, 1.3, 0.0, 0.0, 0.0]}, "states": [{"charge": 2, "net_spin_μB": 0, "structure_in_HSE06": {"point_group_within_0.04_Å": "mm2", "in_words": "One C has 4 N at 1.49 to 1.53 Å, and lies on a site of B, which in the perfect crystal has 4 neighbours at a mean 1.56 Å. A second has the same distances.", "nearest_atoms_Å": ["C 0.00 -0.90 -0.90", "C 0.00 0.90 0.90", "N 0.85 0.04 1.76", "N 0.85 -0.04 -1.76", "N 0.85 -1.76 -0.04", "N 0.85 1.76 0.04", "N -0.88 1.75 1.75", "N -0.88 -1.75 -1.75", "N -0.86 0.00 0.00"]}, "Bader_charges_and_volumes_in_HSE06": "C +1.14 e and 3.8 Å³; C +1.14 e and 3.8 Å³; the perfect host's B +2.24 e and 1.5 Å³; the perfect host's N -2.24 e and 10.1 Å³", "elastic_dipole_eV": {"HSE06": [-4.6, -5.5, -5.5, -0.4, 0.0, 0.0], "DD-r²SCAN": [-4.7, -5.6, -5.6, -0.4, 0.0, 0.0], "r²SCAN": [-3.8, -4.6, -4.6, -0.3, 0.0, 0.0]}, "relaxation_volume_Å3": {"HSE06": -2.0, "DD-r²SCAN": -2.1, "r²SCAN": -1.8}, "relaxation_volume_with_the_Fermi_level_at_the_conduction_band_Å3": {"HSE06": -1.0, "DD-r²SCAN": -0.9, "r²SCAN": -0.7}, "slopes_of_the_formation_energy": {"meV_per_%_of_biaxial_strain": {"(0 0 1), (0 1 0)": {"HSE06": 76, "DD-r²SCAN": 79, "r²SCAN": 65}, "(1 0 0)": {"HSE06": 89, "DD-r²SCAN": 92, "r²SCAN": 76}}, "meV_per_%_of_strain_under_uniaxial_stress": {"[1 1 0], [1 -1 0], [1 0 -1], [1 0 1]": {"HSE06": 38, "DD-r²SCAN": 40, "r²SCAN": 33}, "[0 1 1]": {"HSE06": 49, "DD-r²SCAN": 51, "r²SCAN": 42}, "[0 1 -1]": {"HSE06": 41, "DD-r²SCAN": 42, "r²SCAN": 35}}}}, {"charge": 1, "net_spin_μB": 1, "structure_in_HSE06": {"point_group_within_0.04_Å": "m", "in_words": "One C has 4 N at 1.42 to 1.52 Å, and lies on a site of B, which in the perfect crystal has 4 neighbours at a mean 1.56 Å. One C has 3 N at 1.44 to 1.45 Å, and lies 0.32 Å from a site of B, which in the perfect crystal has 4 neighbours at a mean 1.56 Å. The largest moments, in μB, are 0.48 on C and 0.16 on N.", "nearest_atoms_Å": ["C -0.12 -1.00 -1.00", "C 0.12 1.00 1.00", "N -1.02 -0.23 -0.23", "N 0.84 -0.02 1.72", "N -0.90 1.72 1.72", "N 0.84 1.72 -0.02", "N -0.94 -1.89 -1.89", "N 0.79 -0.12 -1.85", "N 0.79 -1.85 -0.12"]}, "Bader_charges_and_volumes_in_HSE06": "C +1.20 e and 3.7 Å³; C +0.98 e and 4.6 Å³", "elastic_dipole_eV": {"HSE06": [-2.2, 0.5, 0.5, 8.2, 7.0, 7.0], "DD-r²SCAN": [-2.2, 0.6, 0.6, 8.5, 7.2, 7.2], "r²SCAN": [-1.7, 1.0, 1.0, 8.1, 7.0, 7.0]}, "relaxation_volume_Å3": {"HSE06": -0.2, "DD-r²SCAN": -0.1, "r²SCAN": 0.0}, "relaxation_volume_with_the_Fermi_level_at_the_conduction_band_Å3": {"HSE06": 0.4, "DD-r²SCAN": 0.5, "r²SCAN": 0.6}, "slopes_of_the_formation_energy": {"meV_per_%_of_biaxial_strain": {"(0 0 1), (0 1 0)": {"HSE06": 19, "DD-r²SCAN": 18, "r²SCAN": 11}, "(1 0 0)": {"HSE06": -20, "DD-r²SCAN": -21, "r²SCAN": -27}}, "meV_per_%_of_strain_under_uniaxial_stress": {"[1 1 0], [1 0 1]": {"HSE06": -59, "DD-r²SCAN": -63, "r²SCAN": -64}, "[1 -1 0], [1 0 -1]": {"HSE06": 79, "DD-r²SCAN": 81, "r²SCAN": 75}, "[0 1 1]": {"HSE06": -91, "DD-r²SCAN": -95, "r²SCAN": -94}, "[0 1 -1]": {"HSE06": 71, "DD-r²SCAN": 73, "r²SCAN": 67}}}}, {"charge": 0, "net_spin_μB": 0, "structure_in_HSE06": {"point_group_within_0.04_Å": "mm2", "in_words": "One C has 3 N at 1.46 Å and 1 C at 1.52 Å, and lies 0.61 Å from a site of B, which in the perfect crystal has 4 neighbours at a mean 1.56 Å. A second has the same distances.", "nearest_atoms_Å": ["C 0.00 0.54 -0.54", "C 0.00 -0.54 0.54", "N -0.60 1.75 0.02", "N 1.25 0.00 0.00", "N -0.60 0.02 1.75", "N -0.60 -0.02 -1.75", "N -0.60 -1.75 -0.02"]}, "Bader_charges_and_volumes_in_HSE06": "C +0.92 e and 4.0 Å³; C +0.92 e and 4.0 Å³", "elastic_dipole_eV": {"HSE06": [11.7, 3.2, 3.2, -9.0, 0.0, 0.0], "DD-r²SCAN": [12.1, 3.4, 3.4, -9.4, 0.0, 0.0], "r²SCAN": [12.1, 3.4, 3.4, -9.0, 0.0, 0.0]}, "relaxation_volume_Å3": {"HSE06": 2.4, "DD-r²SCAN": 2.5, "r²SCAN": 2.6}, "slopes_of_the_formation_energy": {"meV_per_%_of_biaxial_strain": {"(0 0 1), (0 1 0)": {"HSE06": -135, "DD-r²SCAN": -141, "r²SCAN": -141}, "(1 0 0)": {"HSE06": -13, "DD-r²SCAN": -15, "r²SCAN": -18}}, "meV_per_%_of_strain_under_uniaxial_stress": {"[1 1 0], [1 -1 0], [1 0 -1], [1 0 1]": {"HSE06": -68, "DD-r²SCAN": -71, "r²SCAN": -71}, "[0 1 1]": {"HSE06": 83, "DD-r²SCAN": 85, "r²SCAN": 80}, "[0 1 -1]": {"HSE06": -96, "DD-r²SCAN": -100, "r²SCAN": -98}}}}], "levels": [{"transition": "(+2/+1)", "above_the_valence_band_eV": {"HSE06": 4.0, "DD-r²SCAN": 4.32, "r²SCAN": 3.24}, "growth_of_its_distance_from_the_valence_band_meV_per_GPa": {"HSE06": 12, "DD-r²SCAN": 12, "r²SCAN": 11}, "growth_of_its_distance_from_the_conduction_band_meV_per_GPa": {"HSE06": -8, "DD-r²SCAN": -8, "r²SCAN": -8}}, {"transition": "(+1/0)", "above_the_valence_band_eV": {"HSE06": 4.11, "DD-r²SCAN": 4.6, "r²SCAN": 3.51}, "growth_of_its_distance_from_the_valence_band_meV_per_GPa": {"HSE06": 16, "DD-r²SCAN": 16, "r²SCAN": 16}, "growth_of_its_distance_from_the_conduction_band_meV_per_GPa": {"HSE06": -13, "DD-r²SCAN": -12, "r²SCAN": -13}}], "agreement_of_the_methods": "Each of the defect's volumes and slopes has 3 methods. Of the 23 that aren't close to zero, they agree on every sign, and their range is a median 8% of the largest size. They agree on the order of the charges' volumes.", "series_in_HSE06": {"hydrostatic_pressure": {"volume_change_%": [-1.5, 0.0, 1.5], "pressure_GPa": [6.24, 0.0, -5.89], "band_gap_eV": [5.824, 5.805, 5.784], "charge_+2": {"change_in_formation_energy_meV": [-76, 0, 73], "the_same_at_the_conduction_band_meV": [-37, 0, 32], "mean_distance_from_C_to_its_4_nearest_N_Å": [1.492, 1.499, 1.506]}, "charge_+1": {"change_in_formation_energy_meV": [-5, 0, 4], "the_same_at_the_conduction_band_meV": [14, 0, -16], "mean_distance_from_C_to_its_4_nearest_N_Å": [1.48, 1.487, 1.493], "mean_distance_from_C_to_its_3_nearest_N_Å": [1.44, 1.446, 1.452]}, "charge_0": {"change_in_formation_energy_meV": [89, 0, -92], "mean_distance_from_C_to_its_3_nearest_N_Å": [1.457, 1.462, 1.468]}, "(+2/+1)_above_the_valence_band_eV": [4.069, 3.999, 3.93], "(+1/0)_above_the_valence_band_eV": [4.206, 4.112, 4.016]}, "biaxial_strain_on_(0 0 1)_unless_another_is_named": {"strain_%": [-2.0, -1.0, 0.0, 1.0, 2.0], "stress_GPa": [-20.32, -9.8, 0.0, 9.12, 17.6], "volume_change_per_unit_strain": 1.56, "band_gap_eV": [5.566, 5.687, 5.805, 5.522, 5.257], "rise_of_the_valence_top_beyond_its_mean_slope_meV": [110, 52, 0, 95, 186], "what_spin–orbit_coupling_would_add_to_that_rise_meV": [-1, -1, 0, -8, -7], "charge_+2": {"plane": ["(1 0 0)", "(1 0 0)", null, "(0 0 1)", "(0 0 1)"], "change_in_formation_energy_meV": [42, 17, 0, 261, 510], "the_same_at_the_conduction_band_meV": [-435, -218, 0, -304, -585], "mean_distance_from_C_to_its_4_nearest_N_Å": [1.484, 1.492, 1.499, 1.506, 1.512]}, "charge_+1": {"plane": ["(0 0 1)", "(0 0 1)", null, "(1 0 0)", "(1 0 0)"], "change_in_formation_energy_meV": [60, 31, 0, 71, 130], "the_same_at_the_conduction_band_meV": [-179, -87, 0, -212, -418], "mean_distance_from_C_to_its_4_nearest_N_Å": [1.472, 1.48, 1.487, 1.492, 1.498], "mean_distance_from_C_to_its_3_nearest_N_Å": [1.434, 1.44, 1.446, 1.452, 1.458]}, "charge_0": {"plane": ["(1 0 0)", "(1 0 0)", null, "(0 0 1)", "(0 0 1)"], "change_in_formation_energy_meV": [13, 10, 0, -138, -282], "mean_distance_from_C_to_its_3_nearest_N_Å": [1.451, 1.456, 1.462, 1.468, 1.474]}, "(+2/+1)_above_the_valence_band_eV": [4.017, 4.012, 3.999, 3.808, 3.619], "(+1/0)_above_the_valence_band_eV": [4.065, 4.091, 4.112, 3.903, 3.7]}, "uniaxial_stress_along_[1 1 0]_unless_another_is_named": {"strain_%": [-1.0, 0.0, 1.0], "stress_GPa": [-9.84, 0.0, 9.25], "volume_change_per_unit_strain": 0.79, "band_gap_eV": [5.718, 5.805, 5.655], "rise_of_the_valence_top_beyond_its_mean_slope_meV": [53, 0, 47], "what_spin–orbit_coupling_would_add_to_that_rise_meV": [-7, 0, -7], "charge_+2": {"direction": ["[0 1 1]", null, "[1 1 0]"], "change_in_formation_energy_meV": [58, 0, 130], "the_same_at_the_conduction_band_meV": [-115, 0, -169], "mean_distance_from_C_to_its_4_nearest_N_Å": [1.495, 1.499, 1.502]}, "charge_+1": {"direction": ["[1 -1 0]", null, "[0 1 1]"], "change_in_formation_energy_meV": [-26, 0, -48], "the_same_at_the_conduction_band_meV": [-112, 0, -198], "mean_distance_from_C_to_its_4_nearest_N_Å": [1.484, 1.487, 1.489], "mean_distance_from_C_to_its_3_nearest_N_Å": [1.442, 1.446, 1.448]}, "charge_0": {"direction": ["[0 1 1]", null, "[0 1 -1]"], "change_in_formation_energy_meV": [-83, 0, -100], "mean_distance_from_C_to_its_3_nearest_N_Å": [1.457, 1.462, 1.463]}, "(+2/+1)_above_the_valence_band_eV": [3.915, 3.999, 3.821], "(+1/0)_above_the_valence_band_eV": [4.054, 4.112, 4.06]}}, "run_times": ["HSE06 relaxation and search for lower states of the perfect supercell, in the DFT code (256 atoms): 29 s on one H200.", "HSE06 relaxation and search for lower states, in the DFT code, 3 runs (256 atoms): 32 to 43 s each on one H100.", "HSE06 relaxations and searches for lower states under strain of the perfect supercell, in the DFT code, 2 runs (256 atoms): 44 to 46 s each on one H100.", "HSE06 relaxations and searches for lower states under strain of the perfect supercell, in the DFT code, 5 runs (256 atoms): 42 to 103 s each on one H200.", "HSE06 relaxations and searches for lower states under strain, in the DFT code, 3 runs (256 atoms): 154 to 166 s each on one H100.", "DD-r²SCAN relaxation and search for lower states of the perfect supercell, in the DFT code (256 atoms): 29 s on one H200.", "DD-r²SCAN relaxation and search for lower states, in the DFT code, 3 runs (256 atoms): 33 to 36 s each on one H100.", "r²SCAN relaxation and search for lower states of the perfect supercell, in the DFT code (256 atoms): 100 s on 8 vCPUs (AMD EPYC).", "r²SCAN relaxation and search for lower states, in the DFT code, 3 runs (256 atoms): 160 to 248 s each on 8 vCPUs (AMD EPYC 9755, Intel Xeon)."]}